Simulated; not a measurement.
{"material": "amorphous Si₃₂La₂₈Al₂₄Mg₁₆ oxide", "family": "silicate, aluminate and oxynitride glasses", "design": {"Al": 24, "Mg": 16, "Sr": 0, "La": 28, "Y": 0, "Sc": 0, "Ta": 0, "Ti": 0, "nitrogen": 0}, "nominal_atomic_percent": {"Si": 12.4, "La": 10.85, "Al": 9.3, "Mg": 6.2, "O": 61.24}, "method": "One small cell of this glass, which a learned potential quenched from the melt. r²SCAN in the DFT code relaxed the atoms without spin, in a cell whose volume the potential had set, and HSE06 was run on the result. A gap lies between a cell's highest filled and lowest empty levels at Γ, so tail and defect states count. The formation energy is from the elements' crystals and O₂ and N₂ molecules, with no correction. The quench is many orders of magnitude faster than any real melt's, and the glass has no hydrogen or pores, so a deposited film may be denser or lighter. This composition may crystallise or unmix when it is really melted.", "check_against_measurements": "None of these values has been checked against measurements.", "atoms_in_the_cell": {"Al": 7, "La": 9, "Mg": 5, "O": 49, "Si": 10}, "shows_crystalline_order": false, "formation_energy_ev_per_atom": -3.235, "r2scan_gap_ev": 4.434, "hse06_gap_ev": 5.5, "relaxation": {"converged": true, "steps": 7, "energy_change_ev": -0.108, "largest_force_left_ev_per_angstrom": 0.047}, "structure_from_the_learned_potential": {"cubic_cell_side_angstrom": 10.345, "positions_angstrom": {"Al": [[5.913, 9.583, 6.915], [10.129, 8.86, 8.167], [8.593, 2.301, 0.379], [7.187, 9.272, 4.36], [5.207, 10.215, 2.246], [3.76, 4.303, 0.876], [0.863, 3.517, 6.174]], "La": [[5.163, 1.3, 9.867], [8.604, 6.055, 5.532], [9.946, 4.903, 9.328], [7.957, 9.055, 0.767], [1.227, 5.147, 3.257], [7.965, 1.755, 7.259], [1.779, 6.967, 6.53], [3.297, 2.032, 3.982], [3.401, 3.782, 7.976]], "Mg": [[4.765, 7.554, 0.584], [4.973, 6.821, 6.265], [6.781, 4.767, 9.658], [4.994, 5.491, 3.477], [6.347, 2.719, 2.792]], "O": [[3.617, 4.382, 2.623], [8.145, 2.993, 1.947], [3.414, 6.0, 0.273], [6.337, 7.87, 7.298], [0.771, 7.448, 4.102], [3.565, 7.08, 4.714], [6.338, 7.031, 9.869], [10.252, 2.097, 5.754], [5.094, 3.832, 10.161], [0.354, 5.05, 5.515], [4.157, 9.419, 6.75], [4.922, 1.585, 2.07], [9.869, 0.025, 7.177], [7.774, 0.798, 0.261], [5.862, 5.353, 5.333], [0.112, 10.086, 4.515], [7.776, 3.662, 5.818], [5.515, 2.84, 4.551], [8.069, 3.173, 9.273], [0.965, 3.741, 7.893], [10.338, 2.542, 0.311], [5.829, 8.196, 4.759], [8.398, 8.357, 8.873], [3.282, 1.024, 8.359], [5.585, 3.256, 7.172], [0.9, 5.799, 1.04], [3.649, 5.889, 7.335], [6.843, 10.014, 2.836], [8.249, 5.305, 0.66], [10.326, 9.111, 2.105], [6.299, 0.349, 8.192], [6.527, 4.728, 2.616], [7.081, 10.279, 5.762], [10.345, 9.362, 9.92], [2.588, 3.071, 0.264], [2.52, 3.406, 5.599], [9.935, 7.517, 6.957], [4.874, 7.267, 2.51], [1.289, 6.604, 9.008], [1.738, 9.075, 7.817], [4.009, 9.625, 3.428], [5.253, 9.492, 0.659], [2.036, 0.533, 6.029], [1.703, 0.567, 1.0], [1.428, 2.653, 2.607], [9.13, 5.216, 3.224], [8.619, 8.288, 4.02], [7.821, 5.8, 8.128], [2.125, 8.235, 0.702]], "Si": [[6.147, 3.785, 5.735], [8.071, 4.667, 2.14], [4.461, 8.108, 3.835], [1.004, 9.446, 0.813], [0.386, 0.551, 5.893], [1.915, 6.683, 0.135], [1.408, 2.209, 1.043], [2.841, 10.19, 7.345], [10.191, 8.689, 3.719], [7.236, 7.275, 8.529]]}}, "structure_relaxed_by_dft": {"cubic_cell_side_angstrom": 10.345, "positions_angstrom": {"Al": [[5.919, 9.589, 6.92], [10.132, 8.836, 8.165], [8.597, 2.275, 0.374], [7.208, 9.295, 4.351], [5.223, 10.232, 2.251], [3.755, 4.314, 0.882], [0.833, 3.53, 6.162]], "La": [[5.151, 1.293, 9.858], [8.538, 6.061, 5.508], [9.95, 4.932, 9.333], [7.948, 9.041, 0.778], [1.178, 5.101, 3.275], [7.985, 1.734, 7.268], [1.781, 6.973, 6.504], [3.273, 2.014, 3.966], [3.409, 3.81, 7.995]], "Mg": [[4.75, 7.572, 0.575], [4.978, 6.812, 6.267], [6.782, 4.747, 9.643], [4.979, 5.455, 3.502], [6.367, 2.687, 2.831]], "O": [[3.576, 4.396, 2.621], [8.129, 2.992, 1.922], [3.413, 6.021, 0.249], [6.354, 7.868, 7.289], [0.795, 7.434, 4.064], [3.61, 7.074, 4.727], [6.338, 7.077, 9.874], [10.248, 2.084, 5.758], [5.084, 3.856, 10.154], [0.255, 5.059, 5.54], [4.157, 9.42, 6.74], [4.916, 1.596, 2.068], [9.871, 0.023, 7.191], [7.757, 0.781, 0.265], [5.871, 5.329, 5.364], [0.197, 10.044, 4.57], [7.763, 3.621, 5.808], [5.473, 2.836, 4.57], [8.056, 3.144, 9.268], [0.989, 3.782, 7.871], [10.341, 2.53, 0.286], [5.896, 8.151, 4.723], [8.412, 8.339, 8.876], [3.299, 0.985, 8.408], [5.584, 3.234, 7.191], [0.908, 5.8, 1.045], [3.656, 5.894, 7.358], [6.859, 10.045, 2.837], [8.227, 5.307, 0.654], [0.008, 9.145, 2.114], [6.316, 0.349, 8.196], [6.511, 4.702, 2.632], [7.066, 10.294, 5.754], [0.004, 9.375, 9.926], [2.58, 3.084, 0.261], [2.454, 3.494, 5.474], [9.924, 7.519, 6.93], [4.89, 7.24, 2.494], [1.271, 6.637, 9.021], [1.742, 9.066, 7.802], [4.059, 9.609, 3.441], [5.254, 9.503, 0.666], [2.054, 0.606, 6.096], [1.728, 0.572, 0.984], [1.403, 2.642, 2.588], [9.092, 5.216, 3.211], [8.649, 8.324, 3.997], [7.788, 5.796, 8.13], [2.138, 8.248, 0.71]], "Si": [[6.137, 3.758, 5.756], [8.04, 4.662, 2.124], [4.503, 8.081, 3.824], [1.019, 9.458, 0.812], [0.409, 0.556, 5.93], [1.914, 6.693, 0.144], [1.406, 2.215, 1.024], [2.85, 10.185, 7.372], [10.228, 8.689, 3.72], [7.235, 7.278, 8.533]]}}, "run_times": ["a learned potential's quench at 7 K/ps in LAMMPS, 4 melts to a run, 4 runs (397 to 400 atoms): 4,216 to 4,366 s each on 4 vCPUs (AMD EPYC).", "a learned potential's quench of 6 small cells in LAMMPS (80 atoms): 255 s on 4 vCPUs (AMD EPYC).", "r²SCAN relaxation, 6 runs (80 atoms): 41 to 71 s each on 16 vCPUs (AMD EPYC, Intel Xeon).", "r²SCAN single point, 6 runs (80 atoms): 6 to 23 s each on 16 vCPUs (AMD EPYC, Intel Xeon).", "HSE06 single point, 6 runs (80 atoms): 13 to 46 s each on 16 vCPUs (AMD EPYC, Intel Xeon)."]}